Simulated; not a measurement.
{"film": "amorphous InGaZnO₄ (cooled at 270 K/ps)", "defect": "one added Cl", "series": "Added Cl atoms in amorphous InGaZnO₄ (cooled at 270 K/ps), from site to site", "method": "Plane-wave PAW DFT in our DFT code, at the one k-point (¼, ¼, ¼) and at the film's own fixed lattice. r²SCAN found the structures, with the middle of a smooth cutoff at 330 eV in the searches and then at 540 eV. HSE06, DD-PBE0 and HISS are single points at those structures, at 510 eV. DD-PBE0 has 1/ε∞ = 0.279 of exact exchange, by the film's calculated ε∞, and HISS is a double range-separated hybrid. An even number of electrons was relaxed without spin, and then tested for a lower magnetic state in r²SCAN, but not in the hybrids. \"HSE06, relaxed\" is no single point, but has each structure converged again in HSE06. At each charge DFT relaxed starting structures about the site. Where a first round of those gave a form of the wanted sort, with an even number of electrons, a learned potential proposed more. The lowest form of that sort was taken, which needn't be the lowest in the cell. Where hops were searched, it then settled, step by step, into any lower minimum that it reaches with its charge kept, either over less than 0.2 eV or, if that minimum is no hop away, by a way no higher than its lowest hop. The film wasn't annealed about it. Only the ion Cl⁻ was searched, between the film's atoms or in the place of an O that it pushes out. The first starts lay within about 3.5 Å of the chosen O, and were followed wherever they relaxed to. A hop moves the defect by over 1.5 Å, or changes which anions are bonded to each other. It keeps its charge all the way, and in r²SCAN has a barrier back of at least 0.15 eV. Ways on which the charge leaves for a band weren't aimed at, and don't count. A move of under 2.5 Å counts only if the ion both loses a metal and gains one. Changing places with an O was hardly searched. A hop may only cross the void that it's in, and leaving that can take several times as much, so the lowest doesn't show how mobile it is. A hop's barrier is r²SCAN's highest saddle over the start, with no zero-point energy or correction for images. Where it has several, those within 0.1 eV of that one were tested too, and some lower ones, as where its prefactor is large. Its rate adds the waiting time over any of them that lengthens the wait by a quarter or more in some method. An untested one may still be the slowest. A rate is along that one way, and counts no time in any minimum but the start. A hop's end may fall further. A single hop may be undone, so these aren't the activation energies of diffusion. Climbing-image nudged elastic bands (NEBs) ran towards the likeliest neighbouring minima. A saddle was sought at each hump, and any that converged was relaxed down both sides, until saddles, or NEBs with no hump, joined the two ends, or a few rounds had run. The lowest hops found are given, with each sort of end in turn. Rates are from harmonic transition-state theory with quantum modes and no thermal expansion, times Skodje and Truhlar's tunnelling factor for a parabolic barrier. A prefactor is one saddle's rate divided by exp(−barrier/kT), so it includes the zero-point energy, which the barrier leaves out. Every method's rate has r²SCAN's prefactor, in which any other mode within 15 cm⁻¹ of zero counts as 15. The modes are the whole cell's, at the lower cutoff. Structures and charges are r²SCAN's. A way that was still unjoined after a few rounds of NEBs was dropped, unless those put it under every joined hop, in which case more were run. In, Ga and Zn count as bonded to O, F or N within 2.65, 2.35 and 2.5 Å, and to Cl within 0.35 more. Two anions are bonded within 2.1 Å, or 2.3 with Cl. A metal's count of O leaves out an added O₂. Its bond to O is broken or made if it passes that length by 0.15 Å on both sides.", "film's_making": "The film is modelled by 8 cubic, periodic and stoichiometric cells of 168 atoms, with no surface and no hydrogen of their own. A learned potential cooled each from a melt, at 270 K/ps from 1,900 to 700 K, at no pressure. r²SCAN relaxed the cells to zero pressure, though a cube keeps a shear stress of about 1 GPa, and aged them: it put a vacancy (neutral, and +2) or a proton at each O, or a hydride beside each metal atom, relaxed, undid that and relaxed again, and kept any form that was over 0.04 eV lower with no O–O or metal–metal bond. A wider search can still find lower ones. A sputtered or ALD film isn't made so, and its structure may differ.", "known_errors": "At 14 sites of seven such defects in two compositions, r²SCAN's search was repeated with about twice the starts and paths. Two, of F and Cl in an O's place, found lower starts and hadn't ended. Of the others' 14 lowest barriers, eight stayed within 0.05 eV, and six fell, by 3 to 23%, so a lower hop is often missed. Converged again in cells four times as large, in r²SCAN at the lower cutoff, 13 barriers moved by 0.06 eV (root mean square; 4% of their mean), and one of them by about 20%. Another, which moves 26 atoms, didn't converge there. At the same structures, 94 r²SCAN barriers, none of them O₂'s, differed in VASP by 0.05 eV (root mean square; 4% of their mean), and the oxide ion's by 9%. Against the RPA at the same structures, 131 barriers of F, Cl, N₂ and the oxide ion differed by 8% in r²SCAN, 4% in HSE06, 5% in DD-PBE0 and 14% in HISS (root mean squares, over their mean of 1.3 eV). These defects' prefactors weren't tested, and nor was the harmonic approximation.", "lab_check": "We know of no measured barrier or rate that is surely this defect's, so these values are unchecked.", "cell": {"atoms": "In24 Ga24 Zn24 O96", "side_Å": 13.06, "film's_density_g/cm³": 5.75}, "site": "cell 1, site 118, an O that was chosen at random, apart from its cell's others, though its defect then led to a lower form of the cell", "charges": [{"charge": "−1", "start": {"it_is": "a chloride ion", "its_anions": [{"atom": "Cl", "its_metals_(and_how_many_O_each_has)": "Zn at 2.29 Å (3 O)", "Bader_charge_e": -0.7}]}, "search": "21 relaxations at neighbouring places, 16 NEBs and 13 saddles, some of which may be the same", "hops": [{"hop": "Cl moves to another place", "its_move_Å": 3.03, "its_metals": {"kept": "none", "lost": "Zn", "gained": "GaZn2"}, "saddles_on_the_way": 2, "film's_change": {"furthest_move": "Cl by 3.03 Å", "move_over_0.5_Å": "1 Cl, 2 Zn and 2 O", "bonds_broken": "2 Zn–O", "bonds_made": "1 In–O and 1 Zn–O"}, "saddle": {"its_unstable_mode_moves_most": "Cl", "its_anions": [{"atom": "Cl", "its_metals_(and_how_many_O_each_has)": "Ga at 2.29 Å (4 O), Zn at 2.45 Å (4 O)", "Bader_charge_e": -0.69}], "atoms_within_3.5_Å_of_the_moving_Cl_xyz": "Cl 0.00 0.00 0.00; Ga 0.19 -2.09 0.91; Zn 0.92 2.27 -0.16; O -0.33 2.22 -1.64; O -1.13 -2.51 -0.49; O 1.41 1.80 1.73; O 0.81 -1.35 2.52; Ga -1.16 -1.78 -2.20; Ga 0.90 0.42 2.90; O 0.36 -1.09 -2.85; Zn 2.87 -1.16 -0.41; Zn 0.15 0.84 -3.07; O -2.62 -0.56 -1.78; O 1.88 -2.71 0.18", "imaginary_wavenumber_cm⁻¹": 84}, "end": {"it_is": "a chloride ion", "its_anions": [{"atom": "Cl", "its_metals_(and_how_many_O_each_has)": "Zn at 2.36 Å (3 O), Zn at 2.42 Å (4 O), Ga at 2.45 Å (4 O)", "Bader_charge_e": -0.68}]}, "end_over_the_start_eV": {"r²SCAN": 0.51, "HSE06": 0.57, "DD-PBE0": 0.57, "HISS": 0.64, "HSE06, relaxed": 0.56}, "barrier_eV": {"r²SCAN": 0.72, "HSE06": 0.75, "DD-PBE0": 0.76, "HISS": 0.83, "HSE06, relaxed": 0.74}, "barrier's_range_across_methods": {"eV": 0.11, "percent_of_their_mean": 14}, "zero-point_change_eV": 0.0, "rates": {"100 °C": {"prefactor_THz": 0.25, "log10_of_the_rate_per_second": {"r²SCAN": 1.7, "HSE06": 1.3, "DD-PBE0": 1.2, "HISS": 0.2, "HSE06, relaxed": 1.4}, "range_in_decades": 1.5}, "250 °C": {"prefactor_THz": 0.23, "log10_of_the_rate_per_second": {"r²SCAN": 4.5, "HSE06": 4.2, "DD-PBE0": 4.1, "HISS": 3.4, "HSE06, relaxed": 4.2}, "range_in_decades": 1.0}, "400 °C": {"prefactor_THz": 0.22, "log10_of_the_rate_per_second": {"r²SCAN": 6.0, "HSE06": 5.8, "DD-PBE0": 5.7, "HISS": 5.2, "HSE06, relaxed": 5.8}, "range_in_decades": 0.8}}}, {"hop": "Cl moves to another place", "its_move_Å": 2.29, "its_metals": {"kept": "none", "lost": "Zn", "gained": "InZn"}, "saddles_on_the_way": 3, "at_the_highest": "a rearrangement on the way", "film's_change": {"furthest_move": "Cl by 2.29 Å", "move_over_0.5_Å": "1 Cl, 3 O, 2 Zn and 1 Ga", "bonds_broken": "3 In–O, 1 Ga–O and 2 Zn–O", "bonds_made": "1 In–O, 1 Ga–O and 2 Zn–O"}, "saddle": {"its_unstable_mode_moves_most": "Ga", "its_anions": [{"atom": "Cl", "its_metals_(and_how_many_O_each_has)": "Zn at 2.46 Å (4 O), In at 2.64 Å (5 O)", "Bader_charge_e": -0.67}], "moving_O's_metals": "Zn at 1.92 Å (4 O), In at 2.13 Å (6 O), In at 2.48 Å (6 O)", "atoms_within_3.5_Å_of_the_moving_O_xyz": "O 0.00 0.00 0.00; Zn -0.34 -0.37 -1.85; In 2.04 -0.35 0.51; Ga -1.07 2.18 -0.41; In -1.02 -1.07 1.99; O -1.92 1.00 -1.56; O 0.91 -1.83 1.91; O 1.87 1.48 1.81; O -1.13 2.43 1.39; Ga 0.16 1.81 2.51; O -2.80 -0.20 1.49; O 0.33 3.03 -1.11; O 0.89 0.18 -3.30; O 2.85 -1.76 -0.81; In -3.42 -0.25 -0.49; O 3.19 0.94 -0.99; Zn 2.03 2.33 -1.59; O -0.64 0.41 3.40", "imaginary_wavenumber_cm⁻¹": 126}, "end": {"it_is": "a chloride ion", "its_anions": [{"atom": "Cl", "its_metals_(and_how_many_O_each_has)": "Zn at 2.45 Å (4 O), In at 2.61 Å (5 O)", "Bader_charge_e": -0.67}]}, "end_over_the_start_eV": {"r²SCAN": 0.56, "HSE06": 0.44, "DD-PBE0": 0.42, "HISS": 0.36, "HSE06, relaxed": 0.44}, "barrier_eV": {"r²SCAN": 1.09, "HSE06": 1.14, "DD-PBE0": 1.16, "HISS": 1.3, "HSE06, relaxed": 1.15}, "barrier's_range_across_methods": {"eV": 0.22, "percent_of_their_mean": 18}, "zero-point_change_eV": -0.03, "other_saddles_that_slow_it": [{"over_r²SCAN's_highest_eV": {"r²SCAN": -0.08, "HSE06": -0.06, "DD-PBE0": -0.05, "HISS": -0.05}, "imaginary_wavenumber_cm⁻¹": 54, "zero-point_change_eV": -0.04, "prefactor_THz": {"100 °C": 7.6, "250 °C": 6.4, "400 °C": 6.0}}], "rates": {"100 °C": {"prefactor_THz": 8.4, "log10_of_the_rate_per_second": {"r²SCAN": -1.8, "HSE06": -2.5, "DD-PBE0": -2.9, "HISS": -4.8, "HSE06, relaxed": -2.6}, "range_in_decades": 3.0}, "250 °C": {"prefactor_THz": 7.4, "log10_of_the_rate_per_second": {"r²SCAN": 2.3, "HSE06": 1.8, "DD-PBE0": 1.5, "HISS": 0.2, "HSE06, relaxed": 1.7}, "range_in_decades": 2.1}, "400 °C": {"prefactor_THz": 7.1, "log10_of_the_rate_per_second": {"r²SCAN": 4.6, "HSE06": 4.2, "DD-PBE0": 4.0, "HISS": 2.9, "HSE06, relaxed": 4.1}, "range_in_decades": 1.7}}, "notes": ["Its rates count the other saddle given too, while the barrier and the prefactor beside them are those of r²SCAN's highest alone. A height over it is from single points at both saddles, as the search left them, with spin tested only at a narrow gap. Relaxed HSE06 takes HSE06's."]}], "barriers_of_the_other_hops_that_were_found,_in_r²SCAN_at_the_lower_cutoff_eV": [1.23]}], "note_on_the_runs": "A run of rough relaxations has up to four, with the time of all and the steps of the longest.", "run_times": ["rough r²SCAN relaxations of a search, in our DFT code, 18 runs (169 atoms): 216 to 2,638 s each on 4 vCPUs (AMD EPYC, Intel Xeon).", "rough r²SCAN bands, with their saddles and descents, in our DFT code, 86 runs (169 atoms): 177 to 10,112 s each on 4 vCPUs (AMD EPYC, Intel Xeon).", "r²SCAN saddle search and single point, in our DFT code, 2 runs (169 atoms): 225 to 318 s each on 8 vCPUs (AMD EPYC).", "single points in HSE06, DD-PBE0, HISS, with the search for lower states, in our DFT code, 4 runs (169 atoms): 41 to 47 s each on one H100.", "HSE06 saddle search and single point, in our DFT code, 2 runs (169 atoms): 30 s each on one H100.", "r²SCAN relaxation and single point, in our DFT code, 2 runs (169 atoms): 187 to 276 s each on 8 vCPUs (AMD EPYC, Intel Xeon).", "HSE06 relaxation and single point, in our DFT code, 2 runs (169 atoms): 30 to 43 s each on one H100.", "the whole cell's rough r²SCAN force constants, by finite differences, in our DFT code, 4 runs (169 atoms): 179 to 245 s each on one H100.", "single points in r²SCAN, HSE06, DD-PBE0, HISS, with the search for lower states, in our DFT code, 2 runs (169 atoms): 41 to 45 s each on one H100."]}